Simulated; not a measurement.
{"material": "amorphous Si₂₀Ge₁₇As₅Te₅₈", "family": "chalcogenide glasses", "design": {"Ge": 17, "As": 5, "Sb": 0, "Si": 20, "Ga": 0, "chalcogens": {"Te": 100}}, "nominal_atomic_percent": {"Si": 20, "Ge": 17, "As": 5, "Te": 58.0}, "method": "One small cell of this glass, which a learned potential quenched from the melt. r²SCAN-D3 in the DFT code relaxed the atoms without spin, in a cell whose volume the potential had set, and HSE06 was run on the result. A gap lies between a cell's highest filled and lowest empty levels at Γ. The gap without tail states leaves about four orbitals per hundred atoms out of each band. The formation energy is from the elements' crystals, with no correction. The quench is many orders of magnitude faster than any real melt's, and the glass has no hydrogen or pores, so a deposited film may be denser or lighter. This composition may crystallise or unmix when it is really melted. In tests r²SCAN-D3 lowered the potential's resting cells by 20 to 75 meV/atom, so the potential's structures are approximate.", "check_against_measurements": "None of these values has been checked against measurements.", "atoms_in_the_cell": {"As": 4, "Ge": 14, "Si": 16, "Te": 47}, "shows_crystalline_order": false, "formation_energy_ev_per_atom": 0.04, "r2scan_gap_ev": 0.597, "r2scan_gap_without_tail_states_ev": 1.187, "hse06_gap_ev": 0.887, "hse06_gap_without_tail_states_ev": 1.552, "relaxation": {"converged": true, "steps": 19, "energy_change_ev": -2.853, "largest_force_left_ev_per_angstrom": 0.042}, "structure_from_the_learned_potential": {"cubic_cell_side_angstrom": 14.046, "positions_angstrom": {"As": [[1.581, 3.102, 1.477], [9.458, 12.814, 3.86], [10.467, 8.766, 5.61], [3.871, 2.922, 0.523]], "Ge": [[4.063, 3.322, 10.073], [7.746, 5.507, 1.888], [9.609, 11.97, 12.026], [10.63, 0.49, 9.396], [13.629, 5.078, 7.794], [2.074, 2.707, 8.635], [5.121, 2.17, 6.594], [0.872, 4.514, 11.691], [7.081, 4.061, 3.947], [8.51, 3.708, 8.587], [10.072, 11.286, 8.112], [3.639, 1.022, 12.974], [12.362, 1.971, 6.155], [4.445, 12.045, 1.485]], "Si": [[0.241, 4.561, 0.021], [0.294, 1.49, 0.208], [10.421, 5.088, 6.143], [4.699, 1.819, 2.478], [0.942, 9.254, 5.096], [12.865, 13.792, 3.314], [1.665, 10.295, 8.061], [12.805, 7.797, 12.798], [11.764, 11.917, 4.268], [3.921, 8.467, 2.684], [8.676, 11.98, 1.741], [9.374, 9.742, 13.12], [9.424, 6.8, 4.937], [12.984, 11.216, 10.818], [6.578, 10.871, 1.686], [6.531, 6.998, 0.323]], "Te": [[13.072, 9.795, 3.489], [4.091, 6.719, 0.861], [2.216, 11.325, 5.797], [3.397, 5.253, 11.649], [6.985, 5.581, 12.293], [11.959, 12.561, 6.734], [10.665, 0.954, 2.968], [5.79, 4.269, 8.277], [5.568, 12.027, 6.771], [3.606, 9.103, 9.107], [9.04, 2.93, 6.004], [1.253, 1.275, 11.886], [10.441, 10.262, 1.286], [10.079, 6.414, 2.554], [11.9, 13.384, 11.682], [10.284, 7.445, 12.563], [12.283, 2.97, 14.041], [9.287, 2.396, 10.722], [3.083, 0.687, 7.381], [5.473, 1.498, 11.202], [8.435, 10.005, 6.531], [13.691, 6.821, 0.946], [4.023, 12.504, 13.029], [6.782, 9.502, 13.472], [2.507, 10.299, 1.773], [13.38, 2.44, 8.718], [7.058, 0.356, 6.498], [4.345, 3.611, 4.307], [13.777, 6.76, 10.723], [3.637, 13.753, 3.304], [0.899, 12.192, 9.542], [5.004, 11.458, 9.421], [12.717, 4.626, 5.201], [14.021, 13.217, 1.145], [8.459, 12.712, 9.702], [8.443, 13.542, 13.823], [2.519, 7.33, 4.47], [7.013, 6.453, 5.495], [11.368, 9.623, 9.701], [13.774, 10.136, 12.97], [14.018, 8.558, 7.327], [7.173, 1.571, 2.48], [0.427, 0.979, 4.778], [6.197, 9.22, 3.551], [10.171, 5.802, 8.545], [2.173, 4.831, 7.137], [8.423, 3.901, 13.945]]}}, "structure_relaxed_by_dft": {"cubic_cell_side_angstrom": 14.046, "positions_angstrom": {"As": [[1.54, 3.099, 1.464], [9.531, 12.824, 3.889], [10.618, 8.172, 6.082], [3.817, 2.891, 0.528]], "Ge": [[3.983, 3.419, 10.134], [7.389, 5.595, 1.897], [9.46, 11.891, 11.938], [10.688, 0.568, 9.556], [13.647, 5.183, 7.74], [2.144, 2.964, 8.481], [5.19, 2.118, 6.63], [0.884, 4.345, 11.483], [7.151, 4.248, 4.088], [8.601, 4.032, 9.3], [10.231, 11.289, 7.959], [3.605, 0.983, 12.98], [12.518, 1.952, 6.066], [4.549, 12.003, 1.464]], "Si": [[0.287, 4.452, 13.884], [0.258, 1.478, 0.317], [10.354, 4.939, 6.203], [4.87, 1.825, 2.406], [0.791, 9.242, 5.135], [12.953, 13.837, 3.31], [1.663, 10.246, 8.06], [12.89, 7.735, 12.785], [11.853, 11.991, 4.267], [3.843, 8.446, 2.643], [8.699, 12.039, 1.711], [9.368, 9.674, 13.09], [9.282, 6.536, 4.897], [13.039, 11.172, 10.813], [6.639, 10.807, 1.754], [6.379, 6.941, 0.159]], "Te": [[12.858, 9.689, 3.564], [3.898, 6.802, 0.7], [2.084, 11.279, 5.78], [3.35, 5.426, 11.597], [7.059, 6.033, 12.002], [12.113, 12.655, 6.705], [10.713, 0.998, 3.087], [5.812, 4.096, 8.315], [5.532, 12.176, 6.519], [3.795, 9.264, 9.025], [9.425, 2.749, 7.072], [1.183, 1.077, 12.039], [10.524, 10.453, 1.099], [9.792, 6.53, 2.432], [11.809, 13.176, 11.83], [10.301, 7.436, 12.504], [12.27, 2.947, 0.218], [9.434, 2.287, 11.104], [3.092, 0.812, 7.321], [5.29, 1.415, 11.092], [8.667, 9.877, 6.441], [13.806, 6.734, 0.883], [4.084, 12.487, 13.042], [6.784, 9.501, 13.539], [2.531, 10.448, 1.976], [13.609, 2.397, 8.61], [7.143, 0.336, 6.463], [4.499, 3.528, 4.341], [13.277, 6.286, 10.795], [3.994, 13.713, 3.327], [0.842, 12.216, 9.471], [4.777, 11.796, 9.232], [12.665, 4.644, 5.173], [14.036, 13.171, 1.146], [8.567, 12.684, 9.524], [8.247, 13.505, 13.704], [2.262, 7.323, 4.278], [6.922, 6.426, 5.714], [11.321, 9.68, 9.727], [0.068, 9.954, 12.737], [13.995, 8.494, 7.404], [7.32, 1.631, 2.071], [0.567, 0.985, 4.711], [6.163, 9.112, 3.547], [10.353, 6.529, 8.172], [2.241, 5.153, 7.149], [7.489, 3.746, 14.026]]}}, "run_times": ["a learned potential's quench at 0.5 K/ps in LAMMPS, 4 melts to a run, 4 runs (400 atoms): 6,121 to 6,643 s each on 4 vCPUs (AMD EPYC).", "a learned potential's quench of 6 small cells in LAMMPS (81 atoms): 235 s on 4 vCPUs (AMD EPYC).", "r²SCAN-D3 relaxation, 6 runs (79 to 81 atoms): 165 to 563 s each on 16 vCPUs (AMD EPYC, Intel Xeon).", "r²SCAN-D3 single point, 6 runs (79 to 81 atoms): 15 to 38 s each on 16 vCPUs (AMD EPYC, Intel Xeon).", "HSE06 single point, 6 runs (79 to 81 atoms): 27 to 94 s each on 16 vCPUs (AMD EPYC, Intel Xeon)."]}